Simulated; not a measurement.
{"material": "Pm-3m LaPd₃(111) on P6₃/mmc BN(0001)", "family": "metals on semiconductors and insulators", "design": {"substrate": "BN", "film": "LaPd3", "fit": 1}, "method": "One abrupt interface between two stoichiometric slabs in vacuum, at 0 K, with the film strained to the substrate. Indices are on the axes of each space group's standard setting. Each crystal was relaxed beforehand in r²SCAN+rVV10 in VASP. The learned potential PET-MAD ranked its faces and endings, and with D3 chose the arrangement, and but for magnetic metals and some other magnets set the film's thinning and inner displacements and each slab's far face, which DFT holds as they are. r²SCAN+rVV10 in our DFT code (PAW, 480 eV, dipole correction) relaxed up to 6 Å on each side of the interface, and the same atoms of each slab alone, for up to three pairs of endings. The values are those of the pair with the highest work of separation less the cost of its two cuts, which is the potential's less what the bare slabs gain in DFT. Band edges are those of the unstrained bulk crystals in HSE06, plus any spin–orbit shift from r²SCAN in VASP, lined up by the atoms' potentials in each slab's middle, and followed to the interface along any field there.", "check_against_measurements": {"summary": "The barriers were compared with published measurements on 249 pairs, whatever face was measured and with a pair's two barriers related by its measured gap, and were 0.45 eV off for electrons and 0.53 for holes (root mean square), with the largest misses on wide gaps. Their differences between two substrates under one metal beat predicting none, though for electrons only narrowly without the gaps of over 5 eV, but those between two metals on one substrate didn't: they were 0.44 eV off against 0.38, though 70% of those measured at 0.2 eV or more had the right sign. The works were compared with those of 62 pairs, mostly from liquid drops on ceramics or glass and then raised by 28% (the median by which the solid metals' calculated surface energies exceed their liquids' measured surface tensions), and were 0.76 J/m² too high on average, most of all on nitrides, SiC and diamond, and their differences were worse than predicting none (1.04 against 0.54 J/m²). The dipole is unchecked. Where two metals' barriers were calculated to differ by 0.65 eV or more, the measured difference was typically a third of that, so a ranking of metals is the calculation's, and may not hold in real contacts. The 25 electron barriers that were calculated at 0.6 eV or less, with 1.5 eV or more for holes, were 0.5 eV too low on average. About a fifth of the library was added after this comparison: most of its magnets, ordered alloys and semimetals, every crystal of over 24 atoms, and those with Pr, Nd or a noble gas. Eleven electron barriers with those metals, seven of them Cr's, were then 0.77 eV off, or 0.43 without Cr on BN, which was 2.2 eV too low. Three more were stopped unfinished.", "properties": {"electron barrier": {"bar": "missed, with an error in a change of substrate of 0.63 eV, against a bar of 0.40 and 1.31 for predicting no change", "least_change_taken_as_resolved": "0.65 eV"}, "hole barrier": {"bar": "missed, with an error in a change of substrate of 0.80 eV, against a bar of 0.40 and 1.71 for predicting no change", "least_change_taken_as_resolved": "0.8 eV"}}, "failed": {"a barrier's change between two metals on one substrate": "an error of 0.44 eV, against a bar of 0.40 and 0.38 for predicting no change", "work of separation": "an error in a change of 1.04 J/m², against a bar of 0.45 and 0.54 for predicting no change"}}, "known_limit": "Against measurements of liquid metals on crystals with a gap, this method's works of separation did worse than predicting no change. They are those of ideal, clean faces, and can be many times the measured ones, above all on diamond, SiC and nitrides.", "warnings": ["Nothing tests how far the two crystals would react in time, or whether this interface could be grown. Other faces, endings or oxygen contents can give very different values."], "substrate": {"formula": "BN", "space_group": "P6_3/mmc", "lattice_lengths_A": [2.502, 2.502, 6.471], "face": "(0001)", "cells_in_the_ending": 1, "outer_planes_before_relaxing": "BN, BN at 3.2 Å", "on_the_relaxed_bare_face": "each element's outermost atom lies at a depth of 0.0 Å for N and 0.0 Å for B", "hse06_gap_eV": 5.52, "r2scan_rvv10_gap_without_spin_orbit_coupling_eV": 4.72, "spin_orbit_coupling_included": false, "bare_ionisation_energy_eV": 6.64, "bare_electron_affinity_eV": 1.13}, "film": {"formula": "LaPd3", "space_group": "Pm-3m", "lattice_lengths_A": [4.184, 4.184, 4.184], "face": "(111)", "cells_in_the_ending": 1, "outer_planes_before_relaxing": "LaPd₃, LaPd₃ at 2.4 Å", "on_the_relaxed_bare_face": "each element's outermost atom lies at a depth of 0.0 Å for La and 0.3 Å for Pd", "note": "The lattice lengths are the unstrained crystal's, and the bare levels the strained film's.", "bare_work_function_eV": 3.56}, "fit": "3 cells of LaPd₃(111) on 16 of BN(0001), with [11-2] along [11-20], in 86.8 Å² and 252 atoms; the film is strained by −2.3% and −2.3% in the plane and +2.4% along its normal", "values": {"electron_barrier_eV": 1.61, "hole_barrier_eV": 3.91, "work_of_separation_J_per_m2": 0.51, "shortest_distance_across_A": 3.1, "interface_dipole_eV": 0.82}, "standard_errors": {}, "definitions": {"electron_barrier_eV": "The substrate's conduction edge less the Fermi level.", "hole_barrier_eV": "The Fermi level less the substrate's valence edge.", "work_of_separation_J_per_m2": "The energy to part the interface into two relaxed slabs, with the film still strained.", "shortest_distance_across_A": "The shortest distance between an atom of the substrate and one of the film.", "interface_dipole_eV": "How far joining raises the film's levels against the substrate's, from where a common vacuum level puts them."}, "search": ["the learned potential PET-MAD, with D3's dispersion, relaxed 32 placings, and has a work of separation of 0.60 J/m² for this one", "BN ends, before relaxing and in one cell of its face, in BN, BN at 3.2 Å", "LaPd₃ ends, before relaxing and in one cell of its face, in LaPd₃, LaPd₃ at 2.4 Å"], "other_endings": [], "bonding": "shortest distance across 3.10 Å (La–N, the film's atom first); contacts within 1.17 times their covalent radii and 0.7 Å of both atoms' shortest: La–N 3.5 per nm² at 3.10–3.22 Å, La–B 4.6 per nm² at 3.17–3.37 Å", "structure": {"cell_A": [[10.009, 0.0, 0.0], [-5.005, 8.668, 0.0], [0.0, 0.0, 43.2]], "symbols": "B N B N B N B N B N B N B N B N B N B N B N B N B N B N B N B N B N B N B N B N B N B N B N B N B N B N B N B N B N B N B N B N B N B N B N B N B N B N B N B N B N B N B N B N B N B N B N B N B N B N B N B N B N B N B N B N B N B N B N B N B N B N B N B N B N B N B N B N B N B N B N B N B N B N B N B N B N B N B N B N B N B N B N B N B N B N B N B N B N B N B N B N B N B N B N B N La Pd Pd Pd La Pd Pd Pd La Pd Pd Pd La Pd Pd Pd La Pd Pd Pd La Pd Pd Pd La Pd Pd Pd La Pd Pd Pd La Pd Pd Pd La Pd Pd Pd La Pd Pd Pd La Pd Pd Pd La Pd Pd Pd La Pd Pd Pd La Pd Pd Pd", "substrate_atoms": 192, "positions_from_the_learned_potential_A": [[0.02, 1.44, 6.69], [1.27, 0.72, 6.68], [1.24, 0.71, 10.01], [-0.01, 1.44, 10.01], [0.0, 1.44, 13.38], [1.25, 0.72, 13.38], [1.25, 0.72, 16.61], [0.0, 1.44, 16.61], [0.01, 1.45, 19.96], [1.26, 0.72, 19.96], [1.27, 0.71, 23.26], [0.02, 1.43, 23.23], [-1.23, 3.61, 6.69], [0.02, 2.89, 6.68], [-0.01, 2.88, 10.01], [-1.26, 3.6, 10.01], [-1.25, 3.61, 13.38], [0.0, 2.89, 13.38], [0.0, 2.89, 16.61], [-1.25, 3.61, 16.61], [-1.24, 3.61, 19.97], [0.01, 2.89, 19.97], [0.02, 2.88, 23.22], [-1.23, 3.6, 23.2], [-2.49, 5.78, 6.69], [-1.23, 5.06, 6.68], [-1.26, 5.05, 10.01], [-2.51, 5.77, 10.01], [-2.5, 5.78, 13.38], [-1.25, 5.06, 13.38], [-1.25, 5.06, 16.61], [-2.5, 5.78, 16.61], [-2.49, 5.78, 19.96], [-1.24, 5.06, 19.97], [-1.24, 5.04, 23.24], [-2.48, 5.77, 23.32], [-3.74, 7.95, 6.69], [-2.49, 7.22, 6.68], [-2.51, 7.21, 10.01], [-3.76, 7.94, 10.01], [-3.75, 7.95, 13.38], [-2.5, 7.22, 13.38], [-2.5, 7.22, 16.61], [-3.75, 7.95, 16.61], [-3.74, 7.95, 19.96], [-2.49, 7.22, 19.96], [-2.49, 7.22, 23.29], [-3.74, 7.93, 23.25], [2.52, 1.44, 6.69], [3.77, 0.72, 6.68], [3.74, 0.71, 10.01], [2.49, 1.44, 10.01], [2.5, 1.44, 13.38], [3.75, 0.72, 13.38], [3.75, 0.72, 16.61], [2.5, 1.44, 16.61], [2.52, 1.45, 19.96], [3.77, 0.72, 19.96], [3.77, 0.71, 23.27], [2.52, 1.43, 23.25], [1.27, 3.61, 6.69], [2.52, 2.89, 6.68], [2.49, 2.88, 10.01], [1.24, 3.6, 10.01], [1.25, 3.61, 13.38], [2.5, 2.89, 13.38], [2.5, 2.89, 16.61], [1.25, 3.61, 16.61], [1.26, 3.61, 19.96], [2.52, 2.89, 19.96], [2.51, 2.88, 23.28], [1.26, 3.6, 23.24], [0.02, 5.78, 6.69], [1.27, 5.06, 6.68], [1.24, 5.05, 10.01], [-0.01, 5.77, 10.01], [0.0, 5.78, 13.38], [1.25, 5.06, 13.38], [1.25, 5.06, 16.61], [0.0, 5.78, 16.61], [0.01, 5.78, 19.96], [1.26, 5.06, 19.96], [1.27, 5.04, 23.31], [0.01, 5.77, 23.32], [-1.23, 7.95, 6.69], [0.02, 7.22, 6.68], [-0.01, 7.21, 10.01], [-1.26, 7.94, 10.01], [-1.25, 7.95, 13.38], [0.0, 7.22, 13.38], [0.0, 7.22, 16.61], [-1.25, 7.95, 16.61], [-1.24, 7.95, 19.96], [0.01, 7.23, 19.96], [0.02, 7.22, 23.29], [-1.23, 7.93, 23.28], [5.02, 1.44, 6.69], [6.27, 0.72, 6.68], [6.25, 0.71, 10.01], [4.99, 1.44, 10.01], [5.0, 1.44, 13.38], [6.26, 0.72, 13.38], [6.26, 0.72, 16.61], [5.0, 1.44, 16.61], [5.02, 1.45, 19.96], [6.27, 0.72, 19.96], [6.27, 0.71, 23.26], [5.02, 1.43, 23.26], [3.77, 3.61, 6.69], [5.02, 2.89, 6.68], [5.0, 2.88, 10.01], [3.74, 3.6, 10.01], [3.75, 3.61, 13.38], [5.0, 2.89, 13.38], [5.0, 2.89, 16.61], [3.75, 3.61, 16.61], [3.77, 3.61, 19.96], [5.02, 2.89, 19.97], [5.03, 2.88, 23.26], [3.77, 3.6, 23.37], [2.52, 5.78, 6.69], [3.77, 5.06, 6.68], [3.74, 5.05, 10.01], [2.49, 5.77, 10.01], [2.5, 5.78, 13.38], [3.75, 5.06, 13.38], [3.75, 5.06, 16.61], [2.5, 5.78, 16.61], [2.52, 5.78, 19.95], [3.77, 5.06, 19.96], [3.77, 5.05, 23.35], [2.52, 5.77, 23.29], [1.27, 7.95, 6.69], [2.52, 7.22, 6.68], [2.49, 7.21, 10.01], [1.24, 7.94, 10.01], [1.25, 7.95, 13.38], [2.5, 7.22, 13.38], [2.5, 7.22, 16.61], [1.25, 7.95, 16.61], [1.26, 7.95, 19.96], [2.52, 7.23, 19.96], [2.51, 7.21, 23.32], [1.27, 7.94, 23.27], [7.52, 1.44, 6.69], [8.77, 0.72, 6.68], [8.75, 0.71, 10.01], [7.5, 1.44, 10.01], [7.51, 1.44, 13.38], [8.76, 0.72, 13.38], [8.76, 0.72, 16.61], [7.51, 1.44, 16.61], [7.52, 1.45, 19.96], [8.77, 0.72, 19.97], [8.77, 0.72, 23.23], [7.52, 1.43, 23.21], [6.27, 3.61, 6.69], [7.52, 2.89, 6.68], [7.5, 2.88, 10.01], [6.25, 3.6, 10.01], [6.26, 3.61, 13.38], [7.51, 2.89, 13.38], [7.51, 2.89, 16.61], [6.26, 3.61, 16.61], [6.27, 3.61, 19.96], [7.52, 2.89, 19.97], [7.52, 2.88, 23.21], [6.27, 3.6, 23.22], [5.02, 5.78, 6.69], [6.27, 5.06, 6.68], [6.25, 5.05, 10.01], [4.99, 5.77, 10.01], [5.0, 5.78, 13.38], [6.26, 5.06, 13.38], [6.26, 5.06, 16.61], [5.0, 5.78, 16.61], [5.02, 5.78, 19.95], [6.27, 5.06, 19.96], [6.27, 5.04, 23.3], [5.02, 5.77, 23.3], [3.77, 7.95, 6.69], [5.02, 7.22, 6.68], [5.0, 7.21, 10.01], [3.74, 7.94, 10.01], [3.75, 7.95, 13.38], [5.0, 7.22, 13.38], [5.0, 7.22, 16.61], [3.75, 7.95, 16.61], [3.77, 7.95, 19.96], [5.02, 7.22, 19.96], [5.03, 7.21, 23.31], [3.77, 7.94, 23.35], [7.2, 2.9, 36.52], [4.7, 7.21, 36.17], [4.7, 4.35, 36.18], [-2.82, 5.78, 36.17], [-1.14, 5.78, 33.8], [6.38, 4.31, 33.84], [-3.63, 7.25, 33.84], [-1.17, 2.89, 33.84], [5.53, 5.78, 31.36], [8.04, 1.44, 31.36], [-1.97, 4.33, 31.36], [5.53, 2.89, 31.36], [7.2, 2.89, 28.94], [4.68, 7.24, 28.9], [4.68, 4.31, 28.9], [-2.78, 5.78, 28.9], [-1.14, 5.79, 26.18], [6.35, 4.36, 26.56], [6.35, 1.43, 26.58], [-1.12, 2.9, 26.58], [2.19, 5.79, 36.52], [4.7, 1.44, 36.17], [-0.3, 7.24, 36.18], [7.18, 0.0, 36.17], [8.87, 0.0, 33.8], [1.38, 7.2, 33.84], [6.38, 1.47, 33.84], [3.83, 5.78, 33.84], [0.53, 8.67, 31.36], [3.03, 4.33, 31.36], [3.03, 7.22, 31.36], [0.53, 5.78, 31.36], [2.19, 5.78, 28.92], [4.68, 1.47, 28.92], [-0.32, 7.2, 28.9], [2.23, 8.66, 28.91], [8.87, 0.01, 26.24], [1.35, 7.26, 26.55], [1.34, 4.31, 26.54], [3.89, 5.78, 26.55], [2.19, 0.01, 36.52], [-0.3, 4.33, 36.17], [-0.3, 1.46, 36.18], [2.18, 2.89, 36.17], [3.87, 2.89, 33.8], [1.38, 1.42, 33.84], [1.38, 4.36, 33.84], [3.83, 0.0, 33.84], [0.53, 2.89, 31.36], [-1.97, 7.22, 31.36], [3.03, 1.44, 31.36], [-4.48, 8.67, 31.36], [-2.81, 8.66, 28.93], [-0.32, 4.36, 28.9], [-0.32, 1.42, 28.92], [2.22, 2.89, 28.91], [3.86, 2.89, 26.24], [1.34, 1.47, 26.58], [-3.66, 7.2, 26.55], [3.89, 0.0, 26.57]], "relaxed_positions_A": [[0.02, 1.44, 6.69], [1.27, 0.72, 6.68], [1.24, 0.71, 10.01], [-0.01, 1.44, 10.01], [0.0, 1.44, 13.38], [1.25, 0.72, 13.38], [1.25, 0.72, 16.61], [0.0, 1.44, 16.61], [0.01, 1.44, 19.91], [1.26, 0.72, 19.92], [1.27, 0.71, 23.21], [0.01, 1.43, 23.19], [-1.23, 3.61, 6.69], [0.02, 2.89, 6.68], [-0.01, 2.88, 10.01], [-1.26, 3.6, 10.01], [-1.25, 3.61, 13.38], [0.0, 2.89, 13.38], [0.0, 2.89, 16.61], [-1.25, 3.61, 16.61], [-1.24, 3.61, 19.91], [0.01, 2.89, 19.91], [0.01, 2.88, 23.2], [-1.24, 3.6, 23.16], [-2.49, 5.78, 6.69], [-1.23, 5.06, 6.68], [-1.26, 5.05, 10.01], [-2.51, 5.77, 10.01], [-2.5, 5.78, 13.38], [-1.25, 5.06, 13.38], [-1.25, 5.06, 16.61], [-2.5, 5.78, 16.61], [-2.49, 5.78, 19.92], [-1.24, 5.06, 19.92], [-1.24, 5.04, 23.17], [-2.48, 5.77, 23.24], [-3.74, 7.95, 6.69], [-2.49, 7.22, 6.68], [-2.51, 7.21, 10.01], [-3.76, 7.94, 10.01], [-3.75, 7.95, 13.38], [-2.5, 7.22, 13.38], [-2.5, 7.22, 16.61], [-3.75, 7.95, 16.61], [-3.74, 7.95, 19.92], [-2.49, 7.22, 19.92], [-2.49, 7.22, 23.22], [-3.74, 7.94, 23.18], [2.52, 1.44, 6.69], [3.77, 0.72, 6.68], [3.74, 0.71, 10.01], [2.49, 1.44, 10.01], [2.5, 1.44, 13.38], [3.75, 0.72, 13.38], [3.75, 0.72, 16.61], [2.5, 1.44, 16.61], [2.51, 1.44, 19.92], [3.76, 0.72, 19.92], [3.77, 0.71, 23.22], [2.52, 1.44, 23.2], [1.27, 3.61, 6.69], [2.52, 2.89, 6.68], [2.49, 2.88, 10.01], [1.24, 3.6, 10.01], [1.25, 3.61, 13.38], [2.5, 2.89, 13.38], [2.5, 2.89, 16.61], [1.25, 3.61, 16.61], [1.26, 3.61, 19.92], [2.51, 2.89, 19.92], [2.51, 2.88, 23.21], [1.26, 3.6, 23.19], [0.02, 5.78, 6.69], [1.27, 5.06, 6.68], [1.24, 5.05, 10.01], [-0.01, 5.77, 10.01], [0.0, 5.78, 13.38], [1.25, 5.06, 13.38], [1.25, 5.06, 16.61], [0.0, 5.78, 16.61], [0.01, 5.78, 19.92], [1.26, 5.05, 19.92], [1.27, 5.04, 23.23], [0.01, 5.77, 23.25], [-1.23, 7.95, 6.69], [0.02, 7.22, 6.68], [-0.01, 7.21, 10.01], [-1.26, 7.94, 10.01], [-1.25, 7.95, 13.38], [0.0, 7.22, 13.38], [0.0, 7.22, 16.61], [-1.25, 7.95, 16.61], [-1.24, 7.94, 19.92], [0.01, 7.22, 19.92], [0.02, 7.22, 23.22], [-1.24, 7.93, 23.21], [5.02, 1.44, 6.69], [6.27, 0.72, 6.68], [6.25, 0.71, 10.01], [4.99, 1.44, 10.01], [5.0, 1.44, 13.38], [6.26, 0.72, 13.38], [6.26, 0.72, 16.61], [5.0, 1.44, 16.61], [5.02, 1.44, 19.92], [6.27, 0.72, 19.92], [6.27, 0.71, 23.22], [5.02, 1.44, 23.22], [3.77, 3.61, 6.69], [5.02, 2.89, 6.68], [5.0, 2.88, 10.01], [3.74, 3.6, 10.01], [3.75, 3.61, 13.38], [5.0, 2.89, 13.38], [5.0, 2.89, 16.61], [3.75, 3.61, 16.61], [3.76, 3.61, 19.92], [5.02, 2.89, 19.92], [5.03, 2.88, 23.19], [3.77, 3.6, 23.28], [2.52, 5.78, 6.69], [3.77, 5.06, 6.68], [3.74, 5.05, 10.01], [2.49, 5.77, 10.01], [2.5, 5.78, 13.38], [3.75, 5.06, 13.38], [3.75, 5.06, 16.61], [2.5, 5.78, 16.61], [2.51, 5.78, 19.92], [3.76, 5.06, 19.92], [3.77, 5.05, 23.25], [2.52, 5.77, 23.18], [1.27, 7.95, 6.69], [2.52, 7.22, 6.68], [2.49, 7.21, 10.01], [1.24, 7.94, 10.01], [1.25, 7.95, 13.38], [2.5, 7.22, 13.38], [2.5, 7.22, 16.61], [1.25, 7.95, 16.61], [1.26, 7.95, 19.92], [2.51, 7.22, 19.92], [2.51, 7.2, 23.23], [1.27, 7.93, 23.2], [7.52, 1.44, 6.69], [8.77, 0.72, 6.68], [8.75, 0.71, 10.01], [7.5, 1.44, 10.01], [7.51, 1.44, 13.38], [8.76, 0.72, 13.38], [8.76, 0.72, 16.61], [7.51, 1.44, 16.61], [7.52, 1.44, 19.91], [8.77, 0.72, 19.92], [8.77, 0.72, 23.16], [7.52, 1.43, 23.17], [6.27, 3.61, 6.69], [7.52, 2.89, 6.68], [7.5, 2.88, 10.01], [6.25, 3.6, 10.01], [6.26, 3.61, 13.38], [7.51, 2.89, 13.38], [7.51, 2.89, 16.61], [6.26, 3.61, 16.61], [6.27, 3.61, 19.92], [7.52, 2.89, 19.91], [7.52, 2.88, 23.18], [6.27, 3.6, 23.16], [5.02, 5.78, 6.69], [6.27, 5.06, 6.68], [6.25, 5.05, 10.01], [4.99, 5.77, 10.01], [5.0, 5.78, 13.38], [6.26, 5.06, 13.38], [6.26, 5.06, 16.61], [5.0, 5.78, 16.61], [5.02, 5.78, 19.92], [6.27, 5.06, 19.92], [6.27, 5.04, 23.23], [5.02, 5.77, 23.22], [3.77, 7.95, 6.69], [5.02, 7.22, 6.68], [5.0, 7.21, 10.01], [3.74, 7.94, 10.01], [3.75, 7.95, 13.38], [5.0, 7.22, 13.38], [5.0, 7.22, 16.61], [3.75, 7.95, 16.61], [3.76, 7.94, 19.92], [5.02, 7.22, 19.92], [5.03, 7.21, 23.23], [3.77, 7.94, 23.27], [7.2, 2.9, 36.58], [4.7, 7.22, 36.24], [4.71, 4.35, 36.24], [-2.82, 5.79, 36.24], [-1.14, 5.79, 33.86], [6.38, 4.32, 33.9], [-3.63, 7.26, 33.9], [-1.17, 2.9, 33.9], [5.54, 5.78, 31.43], [8.04, 1.45, 31.43], [-1.97, 4.34, 31.43], [5.54, 2.89, 31.43], [7.2, 2.9, 28.99], [4.69, 7.24, 28.95], [4.69, 4.32, 28.95], [-2.79, 5.79, 28.95], [-1.15, 5.77, 26.25], [6.35, 4.36, 26.61], [6.36, 1.42, 26.62], [-1.11, 2.9, 26.61], [2.19, 5.79, 36.58], [4.7, 1.44, 36.24], [-0.3, 7.24, 36.24], [7.19, 0.01, 36.24], [8.87, 0.01, 33.86], [1.38, 7.2, 33.9], [6.38, 1.48, 33.9], [3.84, 5.79, 33.9], [0.53, 8.67, 31.43], [3.03, 4.34, 31.43], [3.03, 7.23, 31.43], [0.53, 5.78, 31.43], [2.2, 5.78, 28.98], [4.69, 1.47, 28.96], [-0.32, 7.2, 28.95], [2.22, 8.67, 28.96], [8.86, 0.0, 26.29], [1.35, 7.25, 26.6], [1.36, 4.32, 26.6], [3.89, 5.77, 26.6], [2.19, 0.02, 36.58], [-0.3, 4.33, 36.24], [-0.3, 1.46, 36.24], [2.18, 2.9, 36.24], [3.87, 2.9, 33.86], [1.38, 1.43, 33.9], [1.38, 4.37, 33.9], [3.84, 0.01, 33.9], [0.53, 2.89, 31.43], [-1.97, 7.23, 31.43], [3.03, 1.45, 31.43], [-4.47, 8.67, 31.43], [-2.8, 8.67, 28.99], [-0.31, 4.36, 28.95], [-0.32, 1.43, 28.96], [2.22, 2.9, 28.96], [3.86, 2.87, 26.29], [1.34, 1.47, 26.62], [-3.66, 7.21, 26.6], [3.89, -0.01, 26.62]], "largest_force_eV_per_A": 0.023}, "run_times": ["structure search with the learned potential PET-MAD and D3 (252 atoms): 997 s on 16 vCPUs (AMD EPYC).", "r²SCAN+rVV10 potentials and edges of a bulk crystal in our DFT code (4 atoms): 3 s on 16 vCPUs (AMD EPYC).", "HSE06 band edges of a bulk crystal in our DFT code (4 atoms): 4 s on 16 vCPUs (AMD EPYC).", "r²SCAN+rVV10 relaxation of a slab in our DFT code, 3 runs (60 to 252 atoms): 55 to 688 s each on 16 vCPUs (AMD EPYC, Intel Xeon).", "r²SCAN+rVV10 single point of a slab in our DFT code, 3 runs (60 to 252 atoms): 58 to 490 s each on 16 vCPUs (AMD EPYC, Intel Xeon)."]}